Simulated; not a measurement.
{"formula": "Li2AgP4O12", "space_group": "P-1", "property": "Bader charges", "method": {"name": "r²SCAN, with Bader's analysis of the density", "program": "our DFT code", "known_error": "In our tests on over 100 crystals, our DFT code's and VASP's mean charges of an element differed by 0.01 e in the median, and by about 0.3 e at most, in perchlorates, where our DFT code's match a calculation with all the electrons."}, "notes": ["Sites are numbered by element in the order of the structure's list, and are given only where an element's atoms differ by 0.05 e or more.", "A Bader charge is not an oxidation state: in a salt it's usually smaller, and in an alloy it also counts how the atoms share the space.", "Our own script averages the atoms' charges, and gives any maximum of the density on a bond between two like atoms of a non-metal or metalloid to those atoms.", "The remaining notes are on the crystal's structure and ground state.", "r²SCAN can choose the wrong magnetic order, or give one to a crystal that really has none."], "caution": "The crystal's structure or ground state is in some doubt; see the notes after the results.", "structure": {"cell": {"a": 5.177, "b": 7.131, "c": 7.178, "alpha": 107.04, "beta": 94.04, "gamma": 108.88}, "sites": [["Li", "2i", 0.3449, 0.2833, 0.44], ["Ag", "1a", 0, 0, 0], ["P", "2i", 0.1418, 0.5805, 0.7734], ["P", "2i", 0.335, 0.7898, 0.2039], ["O", "2i", 0.0406, 0.6499, 0.2327], ["O", "2i", 0.0406, 0.2898, 0.2157], ["O", "2i", 0.304, 0.9953, 0.2086], ["O", "2i", 0.3024, 0.5571, 0.612], ["O", "2i", 0.3523, 0.6677, 0.9805], ["O", "2i", 0.4276, 0.1963, 0.6617]], "relaxed_in": "r²SCAN", "starting_structure": "a guess, made by putting other elements into another crystal's structure, and relaxing or resizing it with learned potentials"}, "values": {"mean_charges_e": {"Li": 0.92, "Ag": 1.12, "P": 3.88, "O": -1.54}, "charges_of_unlike_sites_e": {"O1": -1.61, "O2": -1.47, "O3": -1.44, "O4": -1.56, "O5": -1.61, "O6": -1.54}, "mean_basin_volumes_Å3": {"Li": 3.2, "Ag": 18.4, "P": 2.9, "O": 16.3}}, "ground_state": {"method": "r²SCAN", "program": "our DFT code", "energy_above_hull_meV_per_atom": 0, "magnetic_order": "antiferromagnetic"}, "notes_on_the_results": {"notes": ["The remaining notes are on the crystal's structure and ground state.", "Without a U, the gap in r²SCAN of a compound with moments on an open d shell can be several times too narrow."]}, "run_times": {"this_property": ["Our DFT code, r²SCAN single point with Bader charges (38 atoms, 105 k-points, spin-polarised): 82 s on 16 vCPUs (Intel Xeon)."]}}